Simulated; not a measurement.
{"formula": "FrKSnO3", "space_group": "C2/c", "property": "orbital make-up of the electronic states", "method": {"name": "r²SCAN, with Löwdin's projections of the states", "program": "our DFT code", "known_error": "In our tests on 61 crystals, our DFT code and VASP agreed within 0.05 eV on a centre and 1 point on a share nine times in ten, but another choice of orbitals often changes a share by 10 to 60% of itself, and typically moves a centre by 0.1 eV, or by 0.3 for an early metal's d and 0.7 for a metal's p."}, "notes": ["Our DFT code projects the states on free atoms' orbitals, made orthogonal by Löwdin's method, and our own script averages over energy, so counts and shares are approximate.", "A shell's centre is the mean energy of the middle 80% of its filled states, over all its element's atoms, and its marks are the means around their 10% and 90% points. Its count includes its share of the bonds, so a formally empty shell has one too.", "What a shell has below the lowest energy that is counted, as in the 2s bands of N, O and F, is left out, so its count can be short.", "Energies are from the valence-band top, and states are counted down to −12 eV, or −17 for K 3p and Sn 5s. A shell may have gaps between its marks, so its centre is a mean and needn't be a level. Weight in a distant band can pull a mark far out, and the centre too.", "The shares of the highest filled and the lowest empty state are means over any states that are degenerate with them. Those within 0.3 eV can differ, since a flatter band nearby can outweigh that state.", "These states are calculated without spin–orbit coupling, which would split Sn 5p.", "The remaining notes are on the crystal's structure and ground state.", "Nearly all the compounds of Fr from which the hull is built are copies of like elements' compounds, so a missing competing phase is likelier than usual.", "The gap in r²SCAN is typically 20 to 30% too narrow, by our tests."], "caution": "Some of these results are doubtful; see the notes after them.", "structure": {"cell": {"a": 6.497, "b": 12.583, "c": 5.913, "beta": 96.19}, "sites": [["Fr", "4e", 0, 0.2394, 0.25], ["K", "4e", 0, 0.9144, 0.25], ["Sn", "4e", 0, 0.5494, 0.25], ["O", "4e", 0, 0.7037, 0.25], ["O", "8f", 0.2004, 0.479, 0.4955]], "relaxed_in": "r²SCAN", "starting_structure": "a guess, made by putting other elements into another crystal's structure, with its cell estimated from like compounds, by learned potentials and a fit to DFT's volumes"}, "values": {"filled_shells": {"K 3p": {"electrons_per_atom": 6.0, "centre_eV": -12.29, "lower_mark_eV": -12.4, "upper_mark_eV": -12.2}, "Sn 5s": {"electrons_per_atom": 0.7, "centre_eV": -5.75, "lower_mark_eV": -8.3, "upper_mark_eV": -4.9}, "Sn 5p": {"electrons_per_atom": 1.0, "centre_eV": -3.06, "lower_mark_eV": -4.8, "upper_mark_eV": -1.7}, "O 2p": {"electrons_per_atom": 5.1, "centre_eV": -1.62, "lower_mark_eV": -4.3, "upper_mark_eV": -0.4}}, "shares_within_0.3_eV_of_the_valence_band_top_percent": {"O 2p": 91, "Sn 5p": 1, "the rest": 8}, "shares_within_0.3_eV_of_the_conduction_band_bottom_percent": {"O 2p": 18, "Sn 5s": 14, "Sn 5p": 1, "the rest": 67}, "shares_of_the_highest_filled_state_percent": {"O 2p": 91, "Sn 5p": 1, "the rest": 8}, "shares_of_the_lowest_empty_state_percent": {"O 2p": 15, "Sn 5s": 13, "Sn 5p": 1, "the rest": 72}}, "ground_state": {"method": "r²SCAN", "program": "our DFT code", "energy_above_hull_meV_per_atom": 0, "magnetic_order": "none"}, "notes_on_the_results": {"notes": ["The highest energy at which K 3p holds most of the states is −12.12 eV, and the next band begins 5.15 eV above that.", "The rest of the states lies in shells that aren't named, such as most elements' outer s, or in no orbital, as between the atoms. At the conduction-band bottom it is so large that the named shells are a poor description. Most metals' empty p shells aren't projected on, so their neighbours' counts and shares take in part of that weight."]}, "run_times": {"this_property": ["Our DFT code, r²SCAN single point with density of states (12 atoms, 5×5×5 k-mesh, 10×10×10 k-mesh for the density of states): 20 s on 16 vCPUs (AMD EPYC)."]}}